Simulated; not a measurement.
{"material": "P-4m2 AlInP₂(001) [zincblende (100)] on I4mm Pb₂ZrTiO₆(110) [perovskite (100)]", "family": "junctions of semiconductors and insulators", "design": {"substrate": "Pb2ZrTiO6", "film": "AlInP2", "fit": 1}, "method": "One abrupt interface between two stoichiometric slabs in vacuum, at 0 K, with the film strained to the substrate. Indices are on the axes of each space group's standard setting. Each crystal was relaxed beforehand in r²SCAN+rVV10 in VASP. The learned potential PET-MAD ranked its faces and endings, and with D3 chose the arrangement, and but for magnetic metals and some other magnets set the film's thinning and inner displacements and each slab's far face, which DFT holds as they are. r²SCAN+rVV10 in our DFT code (PAW, 480 eV, dipole correction) relaxed up to 6 Å on each side of the interface, and the same atoms of each slab alone, for up to three pairs of endings. The values are those of the pair with the highest work of separation less the cost of its two cuts, which is the potential's less what the bare slabs gain in DFT. A further search with PET-MAD and D3 then tried AlInP₂(001) with endings that keep alternate atoms of a plane, as on a chessboard. Its best pair of endings was relaxed in the same way, with its next if that was within 0.5 J/m², unless the potential put them over 1.5 J/m² behind the first search's best. They're ranked against single points of the first search's leading pair on that build, whose relaxed bare substrate they use where they share it. In that ranking the cuts' costs are from the bare slabs' DFT energies, with the potential's allowance for one face of a slab having relaxed more than the other. Any lead of under 0.4 J/m² then counts as a tie, as does one against a further pair that rests on the cost of a slab whose two faces are unlike. Band edges are those of the unstrained bulk crystals in HSE06, plus any spin–orbit shift, lined up by the atoms' potentials in each slab's middle, and followed to the interface along any field there. The spin–orbit shifts of Pb₂ZrTiO₆ are HSE06's own, on that build. They're how far the whole zone's edges move, against the mean potential, when the coupling is turned on. The spin–orbit shifts of AlInP₂ are from r²SCAN in VASP.", "check_against_measurements": {"summary": "The valence offsets were compared with published measurements on 103 pairs, whatever face was measured, and the conduction offsets on 40, many of them derived from measured gaps. They were 0.91 and 0.93 eV off (root mean square). Half of the valence offsets were within 0.38 eV, but 19 missed by over 1 eV, and the worst by 3.9 eV. Sorted afterwards, those with a face that is said to be made neutral by a partly filled plane, or with a warning of a field, did no better than predicting no change, and those with a gap of over 6 eV were about 1.2 eV off. The work and the dipole are unchecked. About a fifth of the library was added after this comparison: most of its magnets, ordered alloys and semimetals, every crystal of over 24 atoms, and those with Pr, Nd or a noble gas.", "properties": {"valence offset": {"bar": "missed, with a mean error in a change of 0.92 eV, against a bar of 0.35 and 1.76 for predicting no change", "least_change_taken_as_resolved": "0.95 eV"}, "conduction offset": {"bar": "missed, with a mean error in a change of 0.70 eV, against a bar of 0.35 and 1.42 for predicting no change", "least_change_taken_as_resolved": "0.95 eV"}}}, "known_limit": "Our DFT code often warns that a k-mesh, which is shifted off Γ, lacks the crystal's symmetry. For 107 bulk crystals with that warning, the HSE06 gaps were within 0.1 eV of VASP's. Its effect on the slabs is untested.", "warnings": ["Under this face, AlInP₂'s ordered cell has planes with unlike shares of In and Al, where a random alloy's are alike. So its bare levels and the values belong to this ordering and ending, and needn't be the alloy's.", "Pb₂ZrTiO₆ is a small ordered cell, which stands for a crystal whose mixed atoms are usually disordered. Its gap and band edges may differ from a random one's by a few tenths of an eV.", "AlInP₂ is a small ordered cell, which stands for a crystal whose mixed atoms are usually disordered. Its gap and band edges may differ from a random one's by a few tenths of an eV.", "Nothing tests how far the two crystals would react in time, or whether this interface could be grown. Other faces, endings or oxygen contents can give very different values."], "caution": "Some of these results are doubtful; see the notes after them.", "substrate": {"formula": "Pb2ZrTiO6", "space_group": "I4mm", "lattice_lengths_A": [5.683, 5.683, 8.287], "face": "(110)", "cells_in_the_ending": 1, "outer_planes_before_relaxing": "ZrTiO₄, Pb₂O₂ at 2.0 Å", "on_the_relaxed_bare_face": "each element's outermost atom lies at a depth of 0.0 Å for O, 0.1 Å for Zr, 0.2 Å for Ti and 1.7 Å for Pb", "hse06_gap_eV": 3.11, "r2scan_rvv10_gap_without_spin_orbit_coupling_eV": 2.58, "spin_orbit_coupling_included": true, "bare_ionisation_energy_eV": 5.79, "bare_electron_affinity_eV": 2.68}, "film": {"formula": "AlInP2", "space_group": "P-4m2", "lattice_lengths_A": [4.0, 4.0, 5.688], "face": "(001)", "cells_in_the_ending": 2, "outer_planes_before_relaxing": "Al, P₂ at 1.3 Å, In₂ at 2.8 Å", "on_the_relaxed_bare_face": "each element's outermost atom lies at a depth of 0.0 Å for Al, 0.1 Å for P and 1.6 Å for In", "note": "The lattice lengths are the unstrained crystal's, and the bare levels the strained film's.", "hse06_gap_eV": 2.19, "r2scan_rvv10_gap_without_spin_orbit_coupling_eV": 1.84, "spin_orbit_coupling_included": true, "bare_ionisation_energy_eV": 5.66, "bare_electron_affinity_eV": 3.47}, "fit": "2 cells of AlInP₂(001) on 1 of Pb₂ZrTiO₆(110), in 33.3 Å² and 82 atoms; the film is strained by +3.6% and +0.5% in the plane and −2.3% along its normal", "values": {"valence_offset_eV": 1.94, "conduction_offset_eV": 1.01, "work_of_separation_J_per_m2": 1.86, "shortest_distance_across_A": 1.83, "interface_dipole_eV": 1.8, "alignment": "staggered (type II), with the lower conduction edge in Pb₂ZrTiO₆ and the higher valence edge in AlInP₂"}, "standard_errors": {}, "definitions": {"valence_offset_eV": "The film's valence edge less the substrate's.", "conduction_offset_eV": "The film's conduction edge less the substrate's.", "work_of_separation_J_per_m2": "The energy to part the interface into two relaxed slabs, with the film still strained.", "shortest_distance_across_A": "The shortest distance between an atom of the substrate and one of the film.", "interface_dipole_eV": "How far joining raises the film's levels against the substrate's, from where a common vacuum level puts them."}, "search": ["the learned potential PET-MAD, with D3's dispersion, relaxed 32 placings of 2 pairs of endings in its first search and 48 more in its further one, and has a work of separation of 1.85 J/m² for the reported placing", "Pb₂ZrTiO₆ ends, before relaxing and in one cell of its face, in ZrTiO₄, Pb₂O₂ at 2.0 Å", "AlInP₂(001) is made neutral by a partly filled outer plane, and ends, before relaxing and in 2 cells of its face, in Al, P₂ at 1.3 Å, In₂ at 2.8 Å", "Pb₂ZrTiO₆'s indices are on its ordered cell's axes, and its (110) is the (100) face of its parent perovskite", "AlInP₂'s indices are on its ordered cell's axes, and its (001) is the (100) face of its parent zincblende"], "other_endings": ["in the same DFT with Pb₂ZrTiO₆ ending in Pb₂O₂, ZrTiO₄ at 2.1 Å, which ranks 0.52 J/m² behind: valence offset +1.43 eV, conduction offset +0.50 eV, dipole +1.51 eV and work of separation 1.34 J/m², with a bare ionisation energy of 5.57 eV for Pb₂ZrTiO₆ and Al–O nearest across (its joined cell's furthest atom, of Al, moved 0.50 Å)", "in the same functional, on the earlier build, with AlInP₂ ending in In, P₂ at 1.5 Å, Al₂ at 2.8 Å, which ranks 0.55 J/m² behind: valence offset +0.88 eV, conduction offset −0.04 eV, dipole +0.42 eV and work of separation 1.17 J/m², with a bare ionisation energy of 5.36 eV for AlInP₂ and In–O nearest across (its joined cell's furthest atom, of In, moved 0.94 Å)", "in the same functional, on the earlier build, with Pb₂ZrTiO₆ ending in Pb₂O₂, ZrTiO₄ at 2.1 Å and AlInP₂ ending in In, P₂ at 1.5 Å, Al₂ at 2.8 Å, which ranks 0.91 J/m² behind: valence offset +1.32 eV, conduction offset +0.39 eV, dipole +1.07 eV and work of separation 0.81 J/m², with a bare ionisation energy of 5.60 eV for Pb₂ZrTiO₆, a bare ionisation energy of 5.36 eV for AlInP₂ and In–O nearest across (its joined cell's furthest atom, of In, moved 0.82 Å)", "in the potential alone with AlInP₂ ending in P, In₂ at 1.5 Å, from a further search, which ranks 1.16 J/m² behind there; it didn't go on to DFT"], "bonding": "shortest distance across 1.83 Å (Al–O, the film's atom first); contacts within 1.17 times their covalent radii and 0.7 Å of both atoms' shortest: Al–O 6.0 per nm² at 1.83 Å, P–Ti 3.0 per nm² at 2.62 Å, P–Zr 3.0 per nm² at 2.64 Å", "structure": {"cell_A": [[5.772, 0.0, 0.0], [-0.177, 5.769, 0.0], [0.0, 0.0, 53.76]], "symbols": "O Pb Pb O Zr Ti O O O O O Pb Pb O Zr Ti O O O O O Pb Pb O Zr Ti O O O O O Pb Pb O Zr Ti O O O O O Pb Pb O Zr Ti O O O O Al P P In In P P Al Al P P In In P P Al Al P P In In P P Al Al P P In In P P Al", "substrate_atoms": 50, "positions_from_the_learned_potential_A": [[4.8, 1.56, 6.7], [4.1, 3.86, 6.8], [1.29, 1.42, 6.73], [1.71, 3.7, 6.83], [4.5, 1.13, 8.69], [1.47, 4.09, 8.65], [3.43, 2.86, 8.75], [-0.03, 5.16, 8.59], [2.82, 5.53, 8.62], [0.63, 2.26, 8.79], [1.75, 3.92, 10.66], [1.43, 1.33, 10.81], [4.19, 4.09, 10.75], [4.72, 1.11, 10.78], [1.51, 4.14, 12.74], [4.49, 1.24, 12.74], [0.11, 5.5, 12.74], [3.18, 2.52, 12.74], [0.28, 2.45, 12.74], [3.16, 5.42, 12.74], [4.69, 1.05, 14.69], [4.25, 4.28, 14.75], [1.45, 1.39, 14.75], [1.72, 3.93, 14.81], [4.48, 1.25, 16.76], [1.52, 4.12, 16.76], [3.08, 2.61, 16.76], [0.2, 5.4, 16.76], [3.07, 5.33, 16.76], [0.36, 2.53, 16.76], [1.72, 3.93, 18.71], [1.45, 1.39, 18.77], [4.25, 4.28, 18.77], [4.69, 1.05, 18.83], [1.53, 4.12, 20.76], [4.48, 1.27, 20.78], [0.11, 5.48, 20.88], [3.19, 2.55, 20.71], [0.27, 2.46, 20.72], [3.15, 5.44, 20.83], [4.65, 1.25, 22.77], [4.36, 4.22, 22.66], [1.38, 1.36, 22.78], [1.73, 3.77, 22.83], [4.39, 1.09, 24.85], [1.52, 4.28, 24.67], [2.64, 1.92, 25.25], [0.31, 5.55, 24.56], [3.2, 5.13, 24.5], [0.19, 2.7, 24.85], [3.55, 5.36, 47.06], [5.14, 3.83, 47.05], [2.15, 1.14, 47.05], [3.65, 2.48, 45.43], [0.67, 5.37, 45.44], [2.15, 3.92, 43.93], [5.13, 1.04, 43.93], [3.56, 5.37, 42.65], [0.76, 2.48, 42.65], [5.04, 3.92, 41.41], [2.25, 1.04, 41.41], [3.64, 2.48, 39.87], [0.67, 5.37, 39.87], [2.16, 3.93, 38.38], [5.13, 1.04, 38.38], [3.56, 5.37, 37.09], [0.76, 2.48, 37.09], [5.04, 3.92, 35.85], [2.25, 1.04, 35.85], [3.64, 2.48, 34.31], [0.67, 5.37, 34.31], [2.16, 3.93, 32.82], [5.13, 1.04, 32.82], [3.53, 5.4, 31.53], [0.77, 2.47, 31.52], [4.99, 3.89, 30.36], [2.28, 1.08, 30.25], [3.7, 2.55, 28.64], [0.68, 5.26, 28.86], [2.12, 4.03, 27.24], [5.22, 0.94, 27.35], [1.16, 2.13, 26.29]], "relaxed_positions_A": [[4.8, 1.56, 6.7], [4.1, 3.86, 6.8], [1.29, 1.42, 6.73], [1.71, 3.7, 6.83], [4.5, 1.13, 8.69], [1.47, 4.09, 8.65], [3.43, 2.86, 8.75], [-0.03, 5.16, 8.59], [2.82, 5.53, 8.62], [0.63, 2.26, 8.79], [1.75, 3.92, 10.66], [1.43, 1.33, 10.81], [4.19, 4.09, 10.75], [4.72, 1.11, 10.78], [1.51, 4.14, 12.74], [4.49, 1.24, 12.74], [0.11, 5.5, 12.74], [3.18, 2.52, 12.74], [0.28, 2.45, 12.74], [3.16, 5.42, 12.74], [4.69, 1.05, 14.69], [4.25, 4.28, 14.75], [1.45, 1.39, 14.75], [1.72, 3.93, 14.81], [4.48, 1.25, 16.76], [1.52, 4.12, 16.76], [3.08, 2.61, 16.76], [0.2, 5.4, 16.76], [3.07, 5.33, 16.76], [0.36, 2.53, 16.76], [1.72, 3.93, 18.71], [1.45, 1.39, 18.77], [4.25, 4.28, 18.77], [4.69, 1.05, 18.83], [1.52, 4.12, 20.77], [4.48, 1.26, 20.79], [0.11, 5.49, 20.86], [3.19, 2.54, 20.7], [0.27, 2.46, 20.7], [3.16, 5.43, 20.81], [4.66, 1.24, 22.75], [4.34, 4.21, 22.67], [1.4, 1.36, 22.79], [1.74, 3.77, 22.83], [4.39, 1.1, 24.84], [1.52, 4.28, 24.69], [2.63, 1.95, 25.21], [0.31, 5.57, 24.59], [3.19, 5.16, 24.48], [0.18, 2.7, 24.83], [3.55, 5.37, 47.08], [5.14, 3.84, 47.07], [2.14, 1.15, 47.07], [3.64, 2.49, 45.45], [0.66, 5.38, 45.45], [2.15, 3.93, 43.95], [5.13, 1.05, 43.95], [3.55, 5.37, 42.67], [0.75, 2.49, 42.67], [5.04, 3.93, 41.43], [2.24, 1.05, 41.43], [3.64, 2.49, 39.89], [0.66, 5.38, 39.89], [2.15, 3.93, 38.4], [5.13, 1.05, 38.4], [3.55, 5.37, 37.11], [0.75, 2.49, 37.11], [5.04, 3.93, 35.87], [2.24, 1.05, 35.87], [3.64, 2.49, 34.33], [0.66, 5.38, 34.33], [2.15, 3.93, 32.84], [5.13, 1.05, 32.84], [3.53, 5.4, 31.55], [0.76, 2.47, 31.55], [5.0, 3.91, 30.37], [2.27, 1.08, 30.26], [3.7, 2.55, 28.67], [0.68, 5.28, 28.86], [2.12, 4.02, 27.23], [5.19, 0.94, 27.35], [1.16, 2.11, 26.27]], "largest_force_eV_per_A": 0.012}, "notes_on_the_results": {"warnings": ["AlInP₂'s bare levels, and so the dipole, are those of its partly filled plane, and may be far from a real surface's. So may the line-up, where the crystals hardly bond.", "The crystals have begun to react or mix, and the values include that. These atoms have lost at least half of their shortest bonds to their own crystal, and are bonded to the other: 1 O of Pb₂ZrTiO₆ (from Ti to Al).", "The comparison with measurements was made on an earlier build than this pair's runs, and wasn't repeated on theirs.", "The comparison with measurements had no search of the whole zone, and took every spin–orbit shift from r²SCAN, so it doesn't test how the edges of Pb₂ZrTiO₆ are found here."]}, "run_times": ["structure search with the learned potential PET-MAD and D3 (82 atoms): 312 s on 16 vCPUs (AMD EPYC).", "r²SCAN+rVV10 potentials and edges of a bulk crystal in our DFT code, 2 runs (4 to 10 atoms): 5 to 7 s each on 16 vCPUs (AMD EPYC).", "HSE06 band edges of a bulk crystal in our DFT code, 2 runs (4 to 10 atoms): 7 to 39 s each on 16 vCPUs (AMD EPYC, Intel Xeon).", "r²SCAN+rVV10 relaxation of a slab in our DFT code, 5 runs (32 to 82 atoms): 36 to 233 s each on 16 vCPUs (AMD EPYC, Intel Xeon).", "r²SCAN+rVV10 single point of a slab in our DFT code, 5 runs (32 to 82 atoms): 17 to 67 s each on 16 vCPUs (AMD EPYC, Intel Xeon).", "structure search with the learned potential PET-MAD and D3 (82 atoms): 275 s on 16 vCPUs (AMD EPYC).", "r²SCAN+rVV10 single point of a slab in our DFT code, 7 runs (32 to 82 atoms): 37 to 410 s each on 8 vCPUs (AMD EPYC, Intel Xeon).", "potentials and band edges of a bulk crystal in our DFT code, in r²SCAN+rVV10, 2 runs (4 to 10 atoms): 5 to 8 s each on 16 vCPUs (Intel Xeon).", "r²SCAN+rVV10 relaxation of a slab in our DFT code, 3 runs (50 to 82 atoms): 131 to 347 s each on 16 vCPUs (AMD EPYC, Intel Xeon).", "r²SCAN+rVV10 relaxation of a slab in our DFT code (32 atoms): 65 s on 8 vCPUs (Intel Xeon).", "energies of bare slabs, with their faces cut and relaxed, in the learned potential PET-MAD with D3, 2 runs (32 to 50 atoms): 22 to 42 s each on 4 vCPUs (Intel Xeon).", "HSE06 band edges of Pb₂ZrTiO₆, at listed points and over the zone, in our DFT code (10 atoms): 21 s on 16 vCPUs (AMD EPYC).", "HSE06 band edges of Pb₂ZrTiO₆ over the zone, without and with spin–orbit coupling, each started from r²SCAN, in our DFT code (10 atoms): 351 s on 16 vCPUs (Intel Xeon).", "HSE06 band edges of AlInP₂, at listed points and over the zone, in our DFT code (4 atoms): 9 s on 16 vCPUs (AMD EPYC)."]}